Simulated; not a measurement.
{"material": "amorphous Ge₂₁As₁₃Se₆₆", "family": "chalcogenide glasses", "design": {"Ge": 21, "As": 13, "Sb": 0, "Si": 0, "Ga": 0, "chalcogens": {"Se": 100}}, "nominal_atomic_percent": {"Ge": 21, "As": 13, "Se": 66.0}, "method": "One small cell of this glass, which a learned potential quenched from the melt. r²SCAN-D3 in the DFT code relaxed the atoms without spin, in a cell whose volume the potential had set, and HSE06 was run on the result. A gap lies between a cell's highest filled and lowest empty levels at Γ. The gap without tail states leaves about four orbitals per hundred atoms out of each band. The formation energy is from the elements' crystals, with no correction. The quench is many orders of magnitude faster than any real melt's, and the glass has no hydrogen or pores, so a deposited film may be denser or lighter. This composition may crystallise or unmix when it is really melted. In tests r²SCAN-D3 lowered the potential's resting cells by 20 to 75 meV/atom, so the potential's structures are approximate.", "check_against_measurements": "None of these values has been checked against measurements.", "atoms_in_the_cell": {"As": 10, "Ge": 17, "Se": 52}, "shows_crystalline_order": false, "formation_energy_ev_per_atom": -0.14, "r2scan_gap_ev": 1.475, "r2scan_gap_without_tail_states_ev": 1.95, "hse06_gap_ev": 2.042, "hse06_gap_without_tail_states_ev": 2.538, "relaxation": {"converged": true, "steps": 18, "energy_change_ev": -1.882, "largest_force_left_ev_per_angstrom": 0.054}, "structure_from_the_learned_potential": {"cubic_cell_side_angstrom": 13.619, "positions_angstrom": {"As": [[0.748, 10.919, 6.32], [2.144, 7.613, 6.108], [4.553, 3.777, 9.008], [0.035, 8.522, 3.586], [0.85, 1.22, 1.347], [8.329, 7.989, 10.972], [10.256, 2.017, 0.088], [5.638, 5.332, 1.017], [9.19, 1.887, 4.812], [12.049, 9.122, 12.969]], "Ge": [[4.908, 12.364, 12.494], [0.849, 12.853, 9.288], [9.722, 9.676, 12.22], [2.789, 5.824, 11.946], [3.39, 0.492, 8.081], [8.319, 12.788, 11.419], [5.986, 6.707, 7.421], [8.261, 4.322, 2.49], [2.208, 5.398, 1.358], [4.973, 6.562, 11.032], [1.852, 12.377, 12.783], [7.949, 12.5, 5.746], [7.253, 9.073, 5.894], [2.222, 1.566, 4.735], [11.475, 6.241, 10.69], [8.215, 12.571, 0.206], [0.392, 4.627, 4.67]], "Se": [[0.139, 4.692, 2.307], [12.155, 3.529, 5.722], [8.171, 2.44, 12.567], [12.642, 4.09, 7.963], [3.354, 10.548, 12.654], [7.522, 6.514, 1.996], [0.193, 0.343, 4.897], [1.186, 5.255, 10.238], [3.339, 0.535, 12.29], [6.093, 4.49, 10.731], [5.982, 12.833, 0.946], [4.441, 7.632, 8.974], [11.018, 5.755, 8.384], [2.944, 3.852, 13.291], [5.444, 7.655, 5.307], [3.86, 0.192, 5.769], [12.556, 8.36, 10.698], [6.346, 8.022, 12.345], [12.732, 1.292, 3.058], [10.071, 11.411, 10.626], [4.044, 5.715, 2.819], [13.533, 12.491, 11.44], [9.424, 6.058, 11.882], [1.94, 7.325, 13.589], [6.282, 11.099, 6.654], [6.385, 3.108, 1.696], [1.311, 1.501, 8.673], [5.306, 1.492, 9.064], [3.021, 11.942, 8.993], [8.433, 4.169, 4.842], [8.708, 10.275, 0.652], [1.007, 12.439, 1.373], [9.279, 11.516, 4.024], [11.759, 7.41, 0.783], [6.274, 11.91, 10.589], [8.727, 9.234, 4.049], [2.934, 1.725, 2.479], [8.179, 7.633, 7.562], [10.408, 3.951, 1.544], [2.348, 3.772, 5.661], [9.367, 13.161, 7.556], [9.387, 1.857, 7.223], [2.311, 9.017, 4.148], [8.746, 1.338, 10.542], [12.997, 4.649, 11.612], [13.457, 6.864, 5.502], [12.539, 10.202, 4.887], [9.568, 0.301, 1.631], [1.174, 9.03, 7.774], [7.034, 0.812, 4.728], [5.949, 4.367, 7.138], [12.805, 11.919, 7.891]]}}, "structure_relaxed_by_dft": {"cubic_cell_side_angstrom": 13.619, "positions_angstrom": {"As": [[0.812, 10.983, 5.585], [2.318, 7.557, 5.357], [4.522, 3.781, 8.756], [12.926, 8.197, 3.484], [0.581, 1.224, 1.26], [8.681, 7.546, 11.196], [10.143, 1.912, 13.616], [5.722, 5.485, 1.028], [9.172, 2.315, 5.01], [11.999, 9.377, 13.147]], "Ge": [[4.742, 12.505, 12.536], [0.94, 12.624, 8.994], [9.636, 9.502, 12.413], [2.866, 5.855, 12.123], [3.452, 0.385, 7.897], [8.25, 12.652, 11.389], [5.727, 6.856, 7.339], [8.398, 4.463, 2.416], [2.4, 5.49, 1.621], [4.994, 6.431, 10.929], [1.637, 12.395, 12.632], [7.994, 12.871, 5.782], [7.213, 9.437, 6.404], [2.169, 1.319, 4.64], [11.719, 6.095, 11.001], [8.074, 12.487, 0.194], [0.476, 4.476, 4.989]], "Se": [[0.32, 4.837, 2.592], [12.139, 3.432, 5.97], [8.038, 2.286, 12.532], [12.551, 3.869, 8.208], [3.252, 10.652, 12.701], [7.746, 6.628, 1.801], [0.03, 0.295, 4.856], [1.437, 5.214, 10.3], [3.094, 0.598, 12.244], [6.093, 4.385, 10.51], [5.892, 13.058, 0.912], [3.981, 7.275, 8.91], [11.164, 5.808, 8.677], [3.116, 3.947, 13.535], [5.461, 8.184, 5.38], [3.751, 13.477, 5.577], [12.7, 8.262, 11.111], [6.482, 7.878, 12.139], [12.642, 1.456, 3.104], [9.803, 11.078, 10.6], [4.304, 5.825, 2.98], [13.477, 12.255, 11.066], [9.901, 5.908, 12.522], [1.954, 7.307, 0.139], [6.425, 11.593, 7.044], [6.584, 3.242, 1.508], [1.34, 1.303, 8.439], [5.348, 1.519, 8.766], [3.182, 11.87, 8.91], [8.443, 4.581, 4.758], [8.297, 10.17, 0.641], [0.434, 12.455, 1.063], [8.807, 11.489, 4.045], [11.812, 7.803, 1.327], [6.083, 12.039, 10.64], [9.339, 9.653, 5.409], [2.706, 1.469, 2.343], [7.721, 7.889, 8.128], [10.483, 3.68, 1.624], [2.5, 3.436, 5.651], [9.827, 0.018, 7.177], [9.08, 2.226, 7.395], [1.667, 8.619, 3.235], [9.024, 1.154, 10.656], [13.278, 4.377, 11.59], [0.375, 6.486, 6.197], [12.372, 10.382, 4.337], [9.726, 13.615, 1.452], [1.707, 9.22, 6.965], [7.052, 1.121, 4.696], [5.848, 4.546, 6.869], [13.028, 11.594, 7.495]]}}, "run_times": ["a learned potential's quench at 0.5 K/ps in LAMMPS, 4 melts to a run, 4 runs (400 atoms): 4,721 to 5,081 s each on 4 vCPUs (AMD EPYC, Intel Xeon).", "a learned potential's quench of 6 small cells in LAMMPS (80 atoms): 249 s on 4 vCPUs (Intel Xeon).", "r²SCAN-D3 relaxation, 6 runs (77 to 80 atoms): 118 to 371 s each on 16 vCPUs (AMD EPYC, Intel Xeon).", "r²SCAN-D3 single point, 6 runs (77 to 80 atoms): 10 to 36 s each on 16 vCPUs (AMD EPYC, Intel Xeon).", "HSE06 single point, 6 runs (77 to 80 atoms): 26 to 36 s each on 16 vCPUs (AMD EPYC)."]}